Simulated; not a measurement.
{"property": "segregation of a dopant, solute or vacancy to a planar fault", "host": "IrAl", "host_structure": "B2", "fault": "antiphase boundary on (1 1 0), with a shift of 1/2[1 -1 1]", "guest": "Ta on a site of Ir", "series": ["Guests on sites of Ir at the antiphase boundary on (1 1 0), with a shift of 1/2[1 -1 1] in B2 IrAl"], "definition": "A segregation energy is that of the cell with the guest at a site, less that with it at the reference, 11.7 Å from the fault's middle. A negative one means that the fault binds the guest. As the clean fault relaxed, its two sides moved 0.7 Å sideways from the ideal structure's.", "method": "r²SCAN, with plane waves and PAW, in a fixed periodic cell of 132 sites, in which the faults lie 23 Å apart and the guest 8.5 Å from its images. The learned potential PET-MAD, which knows no charge, relaxed 15 starts, with the guest or its neighbours pushed off each site. r²SCAN relaxed every atom, from each ideal site, keeping each start's symmetry. The plane waves faded out smoothly about a cutoff of 570 eV, with Gaussian smearing of 0.2 eV, and energies are taken to zero width. It was relaxed on 3×3×1 k-points, and its energy is on 9×8×2. The DFT code's search for lower electronic states ran on each final structure, on the coarser mesh, and included magnetic ones. PBEsol and RPBE repeated the main sites as single points on r²SCAN's structures, at 330 and 330 eV. The structures were scaled by 0.999 for PBEsol and 1.013 for RPBE, which brings the pure host to that functional's own volume. There is no spin–orbit coupling, and no vibration or temperature. Neighbours are listed out to 3.16 Å, or to 1.22 times the nearest one's distance if that is more. The ideal sites, and any forms of the potential's, were relaxed both from a moment of 2 μB on the guest and from none.", "known_errors": "These segregation energies haven't been checked against measurements. Wider or longer cells, or denser k-meshes, moved the energies of ten substitutional solutes in nonmagnetic elemental metals by 0.005 eV (5%) on average, and at most by 0.02. Larger cells weren't tried in compounds. A search with three times the starts and no symmetry changed one of 13 cases drawn at random, none of them an interstitial, by over 0.01 eV. That was Ni in TiN, by 0.06, which can leave its site in several directions. A metal's expansion is an estimate, corrected by the finer mesh's stress and a guessed stiffness, and can differ by 0.05 Å from its relaxed structure's.", "doubts": ["Some of these results are doubtful; see the notes after them."], "segregation_energy_on_the_site_nearest_the_fault's_middle_eV": {"r2SCAN": -1.062, "PBEsol": -1.194, "RPBE": -1.085}, "agreement": "The methods agree on the sign. They span 0.132, or 12% of their mean size.", "sites": [{"height_ang": 1.15, "segregation_energy_eV": {"r2SCAN": -1.062, "PBEsol": -1.194, "RPBE": -1.085}, "r2SCAN": {"without_the_guest": {"neighbours_ang": "2 Al at 2.535, 1 Al at 2.554, 2 Al at 2.563, 2 Al at 2.625, 1 Ir at 2.917, 4 Ir at 2.994, 1 Ir at 3.076", "bader_charge_e": -2.39}, "neighbours_ang": "2 Ir at 2.652, 3 Al at 2.673, 2 Al at 2.773, 2 Al at 2.789, 1 Ir at 2.867, 1 Ir at 2.875, 1 Ir at 3.023, 1 Ir at 3.195", "move_off_the_site_ang": 0.32, "segregation_on_the_coarser_mesh_eV": -1.183}}, {"height_ang": 3.26, "segregation_energy_eV": {"r2SCAN": 0.047, "PBEsol": -0.128, "RPBE": -0.115}, "r2SCAN": {"without_the_guest": {"neighbours_ang": "2 Al at 2.547, 2 Al at 2.590, 2 Al at 2.597, 2 Al at 2.670, 1 Ir at 2.917, 1 Ir at 2.967, 3 Ir at 2.994, 1 Ir at 3.076", "bader_charge_e": -2.28}, "neighbours_ang": "1 Ir at 2.518, 2 Al at 2.671, 2 Al at 2.700, 2 Al at 2.741, 2 Al at 2.761, 1 Ir at 2.963, 2 Ir at 2.971, 1 Ir at 3.079, 1 Ir at 3.150", "move_off_the_site_ang": 0.24, "bader_charge_e": 0.55, "moment_muB": 0.43, "segregation_on_the_coarser_mesh_eV": -0.039}}, {"height_ang": 5.36, "segregation_energy_eV": {"r2SCAN": 0.156}, "r2SCAN": {"without_the_guest": {"neighbours_ang": "2 Al at 2.567, 4 Al at 2.593, 2 Al at 2.641, 1 Ir at 2.967, 1 Ir at 2.980, 4 Ir at 2.994", "bader_charge_e": -2.27}, "neighbours_ang": "2 Al at 2.657, 4 Al at 2.662, 2 Al at 2.687, 1 Ir at 2.931, 1 Ir at 2.971, 2 Ir at 2.979, 1 Ir at 3.022, 1 Ir at 3.027", "move_off_the_site_ang": 0.04, "bader_charge_e": -0.16, "moment_muB": 1.32, "segregation_on_the_coarser_mesh_eV": 0.145}}, {"height_ang": 9.58, "segregation_energy_eV": {"r2SCAN": 0.021}, "r2SCAN": {"without_the_guest": {"neighbours_ang": "4 Al at 2.590, 2 Al at 2.593, 2 Al at 2.604, 2 Ir at 2.986, 4 Ir at 2.993", "bader_charge_e": -2.31}, "neighbours_ang": "6 Al at 2.653, 2 Al at 2.664, 2 Ir at 2.984, 1 Ir at 2.991, 1 Ir at 2.996, 2 Ir at 3.003", "move_off_the_site_ang": 0.0, "bader_charge_e": -0.3, "moment_muB": 1.36, "segregation_on_the_coarser_mesh_eV": 0.022}}, {"height_ang": 11.69, "role": "the reference", "stands_at_eV": 0.0, "r2SCAN": {"without_the_guest": {"neighbours_ang": "8 Al at 2.594, 2 Ir at 2.987, 4 Ir at 2.993", "bader_charge_e": -2.31}, "neighbours_ang": "4 Al at 2.652, 4 Al at 2.659, 2 Ir at 2.985, 4 Ir at 3.000", "move_off_the_site_ang": 0.0, "bader_charge_e": -0.31, "moment_muB": 1.36}}], "relaxation_volume_at_the_reference_from_the_cell's_pressure_r2SCAN_ang3": 6.0, "clean_fault_r2SCAN": {"energy_mJ_per_m2": 576, "expansion_along_the_normal_ang": 0.19, "volume_for_each_site_ang3": 13.52}, "perfect_crystal_r2SCAN": {"space_group": "Pm-3m (221)", "unstrained_cell_to_which_the_indices_refer": {"a_ang": 2.994, "b_ang": 2.994, "c_ang": 2.994, "alpha": 90.0, "beta": 90.0, "gamma": 90.0}, "bulk_modulus_at_fixed_shape_and_sites_GPa": 250}, "structures_r2SCAN": {"about": "The atoms are those nearest the guest, in Å from it, with z along the fault's normal.", "cell_ang": [[0.0, 8.467, 0.0], [-8.981, 0.0, 0.0], [-1.497, 0.723, 23.471]], "at_a_height_of_1.15_ang": ["Ta 0.000 0.000 0.000", "Ir -1.462 -0.743 -2.084", "Ir 1.465 -0.746 -2.084", "Al -1.633 -2.106 0.172", "Al 1.639 -2.105 0.170", "Al 0.000 1.509 -2.209", "Al -1.468 2.349 0.116", "Al 1.474 2.347 0.117", "Al -1.505 0.119 2.344", "Al 1.509 0.119 2.344", "Ir -2.850 0.204 0.236", "Ir 2.857 0.202 0.239", "Ir 0.004 -1.953 2.308", "Ir 0.003 2.194 2.322", "Al 0.000 -2.866 -2.062", "Al 2.979 1.372 -2.062", "Al -2.979 1.374 -2.063", "Ir 0.005 -4.016 0.238", "Al 0.001 -0.681 -4.215", "Ir -3.008 -2.011 2.361", "Ir 3.013 -2.011 2.361", "Ir 1.516 3.493 -2.193", "Ir -1.519 3.495 -2.192", "Ir -2.995 2.213 2.339", "Ir 3.001 2.213 2.339", "Ir 0.003 0.091 4.464", "Al 3.027 -2.880 -2.086", "Al -3.027 -2.879 -2.087", "Ir -1.510 1.419 -4.289", "Ir 1.511 1.420 -4.288"], "at_the_reference": ["Ta 0.000 0.000 0.000", "Al -1.532 2.164 0.000", "Al -1.532 -2.164 0.000", "Al 1.532 2.164 0.000", "Al 1.532 -2.164 0.000", "Al -1.530 0.002 -2.174", "Al 1.530 -0.002 2.174", "Al -1.530 -0.002 2.174", "Al 1.530 0.002 -2.174", "Ir 2.985 0.000 0.000", "Ir -2.985 0.000 0.000", "Ir 0.000 -2.119 -2.122", "Ir 0.000 2.119 2.122", "Ir 0.000 2.120 -2.123", "Ir 0.000 -2.120 2.123", "Ir 0.000 -4.234 0.000", "Ir 0.001 0.005 -4.247", "Ir -0.001 -0.005 4.247", "Ir -3.004 2.126 2.129", "Ir 3.004 -2.126 -2.129", "Ir 3.004 2.126 2.129", "Ir -3.004 -2.126 -2.129", "Ir -3.004 -2.129 2.129", "Ir 3.004 2.129 -2.129", "Ir -3.003 2.130 -2.129", "Ir 3.003 -2.130 2.129"]}, "notes_on_the_results": {"doubts": ["The guest's moment differs by over 1 μB between sites, so their energies are of unlike magnetic states."]}, "run_times": ["r²SCAN relaxation of the perfect crystal, in the DFT code (2 atoms): 17 s on 8 vCPUs (AMD EPYC).", "a search of a boundary's structures on the learned potential PET-MAD (22 atoms): 32 s on 16 vCPUs (AMD EPYC).", "r²SCAN relaxation of a fault, with single points of it and of the perfect crystal, in the DFT code (22 atoms): 722 s on 16 vCPUs (AMD EPYC).", "a search of a guest's sites and forms on the learned potential PET-MAD (132 atoms): 65 s on 16 vCPUs (AMD EPYC).", "r²SCAN runs of the wide cell without a guest, in the DFT code, 2 runs (132 atoms): 442 to 1,190 s each on 16 vCPUs (AMD EPYC 9755, Intel Xeon).", "r²SCAN relaxation and single point of a guest at one site, in the DFT code, 6 runs (132 atoms): 1,792 to 7,177 s each on 32 vCPUs (AMD EPYC, AMD EPYC 9755, Intel Xeon).", "r²SCAN relaxation and single point of a guest at one site, in the DFT code, 4 runs (132 atoms): 74 to 111 s each on one H100.", "PBEsol search for the perfect crystal's volume, in the DFT code (2 atoms): 5 s on 8 vCPUs (AMD EPYC).", "PBEsol single points on r²SCAN's structures, in the DFT code, 2 runs (132 atoms): 636 to 2,985 s each on 16 vCPUs (AMD EPYC 9755, Intel Xeon).", "PBEsol single points on r²SCAN's structures, in the DFT code (132 atoms): 32 s on one H100.", "RPBE search for the perfect crystal's volume, in the DFT code (2 atoms): 6 s on 8 vCPUs (AMD EPYC).", "RPBE single points on r²SCAN's structures, in the DFT code, 2 runs (132 atoms): 927 to 1,504 s each on 16 vCPUs (AMD EPYC 9755, Intel Xeon).", "RPBE single points on r²SCAN's structures, in the DFT code (132 atoms): 42 s on one H100."]}